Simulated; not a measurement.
{"material": "P-31m BaSb₂O₆(10-11) on Fm-3m SnTe(110)", "family": "junctions of semiconductors and insulators", "design": {"substrate": "SnTe", "film": "BaSb2O6", "fit": 1}, "method": "One abrupt interface between two stoichiometric slabs in vacuum, at 0 K, with the film strained to the substrate. Indices are on the axes of each space group's standard setting. Each crystal was relaxed beforehand in r²SCAN+rVV10 in VASP. The learned potential PET-MAD ranked its faces and endings, and with D3 chose the arrangement, and but for magnetic metals and some other magnets set the film's thinning and inner displacements and each slab's far face, which DFT holds as they are. r²SCAN+rVV10 in our DFT code (PAW, 480 eV, dipole correction) relaxed up to 6 Å on each side of the interface, and the same atoms of each slab alone, for up to three pairs of endings. The values are those of the pair with the highest work of separation less the cost of its two cuts, which is the potential's less what the bare slabs gain in DFT. Band edges are those of the unstrained bulk crystals in HSE06, plus any spin–orbit shift, lined up by the atoms' potentials in each slab's middle, and followed to the interface along any field there. The spin–orbit shifts of SnTe are HSE06's own, on that build. They're how far the whole zone's edges move, against the mean potential, when the coupling is turned on. The spin–orbit shifts of BaSb₂O₆ are from r²SCAN in VASP.", "check_against_measurements": {"summary": "The valence offsets were compared with published measurements on 103 pairs, whatever face was measured, and the conduction offsets on 40, many of them derived from measured gaps. They were 0.91 and 0.93 eV off (root mean square). Half of the valence offsets were within 0.38 eV, but 19 missed by over 1 eV, and the worst by 3.9 eV. Sorted afterwards, those with a face that is said to be made neutral by a partly filled plane, or with a warning of a field, did no better than predicting no change, and those with a gap of over 6 eV were about 1.2 eV off. The work and the dipole are unchecked. About a fifth of the library was added after this comparison: most of its magnets, ordered alloys and semimetals, every crystal of over 24 atoms, and those with Pr, Nd or a noble gas.", "properties": {"valence offset": {"bar": "missed, with a mean error in a change of 0.92 eV, against a bar of 0.35 and 1.76 for predicting no change", "least_change_taken_as_resolved": "0.95 eV"}, "conduction offset": {"bar": "missed, with a mean error in a change of 0.70 eV, against a bar of 0.35 and 1.42 for predicting no change", "least_change_taken_as_resolved": "0.95 eV"}}}, "known_limit": "Our DFT code often warns that a k-mesh, which is shifted off Γ, lacks the crystal's symmetry. For 107 bulk crystals with that warning, the HSE06 gaps were within 0.1 eV of VASP's. Its effect on the slabs is untested.", "warnings": ["Nothing tests how far the two crystals would react in time, or whether this interface could be grown. Other faces, endings or oxygen contents can give very different values."], "caution": "Some of these results are doubtful; see the notes after them.", "substrate": {"formula": "SnTe", "space_group": "Fm-3m", "lattice_lengths_A": [6.337, 6.337, 6.337], "face": "(110)", "cells_in_the_ending": 1, "outer_planes_before_relaxing": "SnTe, SnTe at 2.2 Å", "on_the_relaxed_bare_face": "each element's outermost atom lies at a depth of 0.0 Å for Te and 0.2 Å for Sn", "hse06_gap_eV": null, "r2scan_rvv10_gap_without_spin_orbit_coupling_eV": 0.06, "spin_orbit_coupling_included": true, "bare_ionisation_energy_eV": null, "bare_electron_affinity_eV": null}, "film": {"formula": "BaSb2O6", "space_group": "P-31m", "lattice_lengths_A": [5.313, 5.313, 5.758], "face": "(10-11)", "cells_in_the_ending": 1, "outer_planes_before_relaxing": "O₂, Sb at 0.5 Å, BaO at 1.0 Å, O at 1.4 Å", "on_the_relaxed_bare_face": "each element's outermost atom lies at a depth of 0.0 Å for O, 0.7 Å for Sb and 1.0 Å for Ba", "note": "The lattice lengths are the unstrained crystal's, and the bare levels the strained film's.", "hse06_gap_eV": 4.86, "r2scan_rvv10_gap_without_spin_orbit_coupling_eV": 3.77, "spin_orbit_coupling_included": true, "bare_ionisation_energy_eV": 8.55, "bare_electron_affinity_eV": 3.69}, "fit": "3 cells of BaSb₂O₆(10-11) on 4 of SnTe(110), with [2-1-1-3] along [1-1-2], in 113.6 Å² and 242 atoms; the film is strained by −0.7% and −2.6% in the plane and +1.9% along its normal", "values": {"valence_offset_eV": null, "conduction_offset_eV": null, "work_of_separation_J_per_m2": 0.48, "shortest_distance_across_A": 2.11, "interface_dipole_eV": 0.13, "alignment": null}, "standard_errors": {}, "definitions": {"valence_offset_eV": "The film's valence edge less the substrate's.", "conduction_offset_eV": "The film's conduction edge less the substrate's.", "work_of_separation_J_per_m2": "The energy to part the interface into two relaxed slabs, with the film still strained.", "shortest_distance_across_A": "The shortest distance between an atom of the substrate and one of the film.", "interface_dipole_eV": "How far joining raises the film's levels against the substrate's, from where a common vacuum level puts them."}, "search": ["the learned potential PET-MAD, with D3's dispersion, relaxed 32 placings, and has a work of separation of 0.51 J/m² for this one", "SnTe ends, before relaxing and in one cell of its face, in SnTe, SnTe at 2.2 Å", "BaSb₂O₆ ends, before relaxing and in one cell of its face, in O₂, Sb at 0.5 Å, BaO at 1.0 Å, O at 1.4 Å"], "other_endings": [], "bonding": "shortest distance across 2.11 Å (O–Sn, the film's atom first); contacts within 1.17 times their covalent radii and 0.7 Å of both atoms' shortest: O–Sn 3.5 per nm² at 2.11–2.33 Å, Sb–Te 0.9 per nm² at 2.95 Å, Ba–Te 0.9 per nm² at 3.70 Å", "structure": {"cell_A": [[4.481, 6.337, 0.0], [-13.443, 6.337, 0.0], [0.0, 0.0, 57.6]], "symbols": "Sn Te Sn Te Sn Te Sn Te Sn Te Sn Te Sn Te Sn Te Sn Te Sn Te Sn Te Sn Te Sn Te Sn Te Sn Te Sn Te Sn Te Sn Te Sn Te Sn Te Sn Te Sn Te Sn Te Sn Te Sn Te Sn Te Sn Te Sn Te Sn Te Sn Te Sn Te Sn Te Sn Te Sn Te Sn Te Sn Te Sn Te Sn Te Sn Te Sn Te O O Sb O Ba O Sb O O O O Sb O Ba O Sb O O O O Sb O Ba O Sb O O O O Sb O Ba O Sb O O O O Sb O Ba O Sb O O O O Sb O Ba O Sb O O O O Sb O Ba O Sb O O O O Sb O Ba O Sb O O O O Sb O Ba O Sb O O O O Sb O Ba O Sb O O O O Sb O Ba O Sb O O O O Sb O Ba O Sb O O O O Sb O Ba O Sb O O O O Sb O Ba O Sb O O O O Sb O Ba O Sb O O O O Sb O Ba O Sb O O O O Sb O Ba O Sb O O O O Sb O Ba O Sb O O", "substrate_atoms": 80, "positions_from_the_learned_potential_A": [[-6.72, 9.67, 7.38], [-11.21, 6.26, 7.29], [-8.96, 6.33, 9.32], [-4.48, 9.46, 9.39], [-6.72, 9.51, 11.77], [-6.72, 6.34, 11.77], [-8.96, 12.67, 14.01], [-8.96, 9.51, 14.01], [-6.72, 9.51, 16.25], [-6.72, 6.34, 16.25], [-8.96, 6.34, 18.49], [-8.96, 9.51, 18.49], [-6.72, 9.51, 20.73], [-11.2, 6.34, 20.73], [-8.99, 6.39, 23.07], [-8.98, 9.51, 22.91], [-6.7, 9.54, 25.52], [-6.65, 6.35, 25.38], [-8.93, 6.31, 27.47], [-9.08, 9.59, 27.51], [-6.72, 3.33, 7.38], [-6.73, 6.26, 7.29], [-4.48, 6.33, 9.32], [-4.48, 3.12, 9.39], [-2.24, 9.51, 11.77], [-2.24, 6.34, 11.77], [-8.96, 6.34, 14.01], [-4.48, 9.51, 14.01], [-6.72, 3.17, 16.25], [-2.24, 6.34, 16.25], [-4.48, 6.34, 18.49], [-4.48, 9.51, 18.49], [-2.24, 9.51, 20.73], [-6.72, 6.34, 20.73], [-4.47, 6.38, 23.0], [-4.54, 9.5, 22.89], [-2.3, 9.52, 25.21], [-2.26, 6.34, 25.03], [-4.15, 5.95, 27.54], [-4.37, 9.55, 27.4], [2.24, 3.33, 7.38], [2.24, 6.26, 7.29], [-8.96, 12.67, 9.32], [-8.96, 9.46, 9.39], [-11.2, 9.51, 11.77], [-11.2, 6.34, 11.77], [0.0, 6.34, 14.01], [0.0, 3.17, 14.01], [2.24, 3.17, 16.25], [-11.2, 6.34, 16.25], [0.0, 0.0, 18.49], [-0.0, 3.17, 18.49], [2.24, 3.17, 20.73], [2.24, 6.34, 20.73], [-8.99, 12.64, 23.09], [0.03, 3.15, 22.84], [2.15, 3.21, 25.49], [-11.18, 6.37, 25.18], [-0.19, 0.42, 27.55], [-0.25, 3.42, 27.32], [-2.24, 3.33, 7.38], [-2.24, 6.26, 7.29], [0.0, 6.33, 9.32], [-0.0, 3.12, 9.39], [-2.24, 3.17, 11.77], [2.24, 6.34, 11.77], [-4.48, 6.34, 14.01], [-4.48, 3.17, 14.01], [-2.24, 3.17, 16.25], [2.24, 6.34, 16.25], [0.0, 6.34, 18.49], [-4.48, 3.17, 18.49], [-2.24, 3.17, 20.73], [-2.24, 6.34, 20.73], [0.01, 6.36, 22.97], [-4.5, 3.17, 22.81], [-2.13, 3.18, 25.11], [2.27, 6.4, 25.29], [-1.02, 6.92, 28.47], [-4.38, 3.09, 26.98], [0.78, 7.63, 50.25], [-0.77, 5.04, 50.31], [0.79, 5.76, 49.59], [2.79, 5.95, 49.55], [-3.06, 6.05, 49.28], [-1.69, 8.26, 48.73], [-4.2, 2.18, 48.56], [-2.35, 2.8, 48.11], [0.36, 6.63, 47.89], [-2.75, 5.29, 46.69], [-4.47, 2.82, 46.69], [-2.63, 3.37, 46.19], [-3.68, 7.78, 45.81], [0.8, 5.72, 45.46], [-2.3, 1.64, 45.28], [-3.33, 6.04, 44.92], [-1.49, 6.6, 44.41], [4.21, 6.24, 44.43], [1.11, 4.83, 43.0], [-3.64, 6.58, 43.03], [-1.8, 7.14, 42.51], [0.15, 7.31, 42.16], [-2.9, 3.19, 41.88], [-1.46, 5.4, 41.61], [0.49, 5.58, 41.26], [2.33, 6.14, 40.74], [-2.42, 7.89, 40.76], [-2.54, 2.25, 39.34], [0.18, 6.11, 39.36], [2.02, 6.67, 38.84], [-0.51, 0.51, 38.49], [-2.06, 6.95, 38.22], [-5.11, 2.82, 37.95], [-3.16, 3.0, 37.6], [-4.3, 7.78, 37.08], [1.4, 7.42, 37.1], [-1.71, 6.01, 35.68], [-9.44, 11.98, 35.7], [-1.62, 4.09, 35.18], [-2.65, 8.5, 34.89], [1.83, 6.43, 34.48], [-1.29, 2.38, 34.22], [-2.33, 6.78, 33.97], [-0.45, 7.25, 33.45], [-2.24, 4.87, 33.42], [1.92, 5.61, 31.77], [-2.64, 7.54, 32.16], [-0.75, 7.81, 31.6], [-3.36, 1.65, 31.06], [-1.93, 3.79, 31.02], [-0.9, 6.16, 30.54], [1.55, 6.28, 29.86], [3.43, 6.81, 29.47], [-1.37, 8.71, 29.86], [-6.69, 5.51, 50.25], [-3.76, 9.27, 50.31], [-6.68, 3.64, 49.59], [-4.68, 3.84, 49.55], [-6.04, 10.28, 49.28], [-9.16, 6.15, 48.73], [-7.19, 6.4, 48.56], [-5.34, 7.03, 48.11], [-7.11, 4.52, 47.89], [-5.73, 9.51, 46.69], [-7.46, 7.04, 46.69], [-5.62, 7.59, 46.19], [-11.15, 5.67, 45.81], [-6.66, 3.61, 45.46], [-5.29, 5.87, 45.28], [-6.32, 10.27, 44.92], [-8.96, 4.49, 44.41], [-3.26, 4.13, 44.43], [-1.88, 9.05, 43.0], [-6.63, 10.8, 43.03], [-9.27, 5.02, 42.51], [-7.31, 5.2, 42.16], [-5.88, 7.41, 41.88], [-4.45, 9.63, 41.61], [-6.98, 3.47, 41.26], [-5.14, 4.02, 40.74], [-9.89, 5.77, 40.76], [-5.53, 6.47, 39.34], [-7.29, 4.0, 39.36], [-5.45, 4.56, 38.84], [-3.49, 4.73, 38.49], [-9.53, 4.83, 38.22], [-8.1, 7.05, 37.95], [-6.14, 7.22, 37.6], [-11.77, 5.67, 37.08], [-6.07, 5.31, 37.1], [-4.69, 10.23, 35.68], [-3.47, 3.54, 35.7], [-4.61, 8.32, 35.18], [-10.13, 6.41, 34.81], [-5.73, 4.39, 34.67], [-4.28, 6.59, 34.29], [-9.76, 4.68, 33.93], [-7.91, 5.26, 33.44], [-5.18, 9.1, 33.42], [-5.15, 3.43, 32.13], [-10.0, 5.23, 31.99], [-8.17, 5.89, 31.57], [-6.18, 6.04, 31.38], [-4.89, 8.34, 30.9], [-7.74, 4.18, 30.6], [-5.78, 4.3, 30.52], [-4.27, 5.06, 29.66], [-8.57, 6.7, 29.74], [-9.67, 9.74, 50.25], [-11.23, 7.15, 50.31], [-9.66, 7.87, 49.59], [-7.67, 8.06, 49.55], [-0.07, 1.83, 49.28], [1.3, 4.03, 48.73], [-10.17, 10.63, 48.56], [-8.32, 11.25, 48.11], [-10.09, 8.74, 47.89], [0.24, 1.06, 46.69], [3.0, 4.93, 46.69], [-8.61, 11.82, 46.19], [-0.69, 3.56, 45.81], [-9.65, 7.83, 45.46], [-8.27, 10.09, 45.28], [-0.35, 1.82, 44.92], [1.5, 2.38, 44.41], [-6.24, 8.35, 44.43], [-9.35, 6.94, 43.0], [-0.65, 2.35, 43.03], [1.19, 2.91, 42.51], [-10.3, 9.42, 42.16], [-8.87, 11.64, 41.88], [-11.92, 7.51, 41.61], [-9.97, 7.69, 41.26], [-8.12, 8.25, 40.74], [0.57, 3.66, 40.76], [-8.52, 10.7, 39.34], [-10.28, 8.23, 39.36], [-8.43, 8.78, 38.84], [-6.48, 8.96, 38.49], [0.92, 2.72, 38.22], [2.36, 4.94, 37.95], [-9.13, 11.45, 37.6], [-1.31, 3.56, 37.08], [-9.05, 9.53, 37.1], [-12.16, 8.12, 35.68], [-6.45, 7.76, 35.7], [-12.08, 6.2, 35.18], [0.32, 4.28, 34.81], [-8.74, 8.66, 34.6], [-7.24, 10.83, 34.22], [0.68, 2.55, 33.91], [-10.98, 9.56, 33.38], [-12.7, 6.96, 33.43], [-8.29, 7.77, 32.08], [0.36, 2.96, 31.96], [2.16, 3.68, 31.42], [-9.32, 10.33, 31.27], [-12.3, 6.07, 30.99], [-10.69, 8.26, 30.64], [-8.74, 8.68, 30.33], [-7.02, 9.38, 30.02], [1.62, 4.25, 29.63]], "relaxed_positions_A": [[-6.72, 9.67, 7.38], [-11.21, 6.26, 7.29], [-8.96, 6.33, 9.32], [-4.48, 9.46, 9.39], [-6.72, 9.51, 11.77], [-6.72, 6.34, 11.77], [-8.96, 12.67, 14.01], [-8.96, 9.51, 14.01], [-6.72, 9.51, 16.25], [-6.72, 6.34, 16.25], [-8.96, 6.34, 18.49], [-8.96, 9.51, 18.49], [-6.72, 9.51, 20.73], [-11.2, 6.34, 20.73], [-9.03, 6.34, 23.01], [-8.96, 9.49, 22.92], [-6.65, 9.46, 25.5], [-6.67, 6.28, 25.4], [-8.99, 6.28, 27.44], [-9.09, 9.45, 27.5], [-6.72, 3.33, 7.38], [-6.73, 6.26, 7.29], [-4.48, 6.33, 9.32], [-4.48, 3.12, 9.39], [-2.24, 9.51, 11.77], [-2.24, 6.34, 11.77], [-8.96, 6.34, 14.01], [-4.48, 9.51, 14.01], [-6.72, 3.17, 16.25], [-2.24, 6.34, 16.25], [-4.48, 6.34, 18.49], [-4.48, 9.51, 18.49], [-2.24, 9.51, 20.73], [-6.72, 6.34, 20.73], [-4.48, 6.32, 23.0], [-4.54, 9.49, 22.92], [-2.31, 9.4, 25.22], [-2.25, 6.26, 25.03], [-4.21, 5.93, 27.45], [-4.36, 9.47, 27.4], [2.24, 3.33, 7.38], [2.24, 6.26, 7.29], [-8.96, 12.67, 9.32], [-8.96, 9.46, 9.39], [-11.2, 9.51, 11.77], [-11.2, 6.34, 11.77], [0.0, 6.34, 14.01], [0.0, 3.17, 14.01], [2.24, 3.17, 16.25], [-11.2, 6.34, 16.25], [0.0, 0.0, 18.49], [0.0, 3.17, 18.49], [2.24, 3.17, 20.73], [2.24, 6.34, 20.73], [-9.0, 12.59, 23.09], [0.06, 3.17, 22.86], [2.12, 3.16, 25.43], [-11.18, 6.32, 25.13], [-0.19, 0.4, 27.56], [-0.24, 3.35, 27.29], [-2.24, 3.33, 7.38], [-2.24, 6.26, 7.29], [0.0, 6.33, 9.32], [-0.0, 3.12, 9.39], [-2.24, 3.17, 11.77], [2.24, 6.34, 11.77], [-4.48, 6.34, 14.01], [-4.48, 3.17, 14.01], [-2.24, 3.17, 16.25], [2.24, 6.34, 16.25], [0.0, 6.34, 18.49], [-4.48, 3.17, 18.49], [-2.24, 3.17, 20.73], [-2.24, 6.34, 20.73], [0.01, 6.32, 22.95], [-4.5, 3.15, 22.82], [-2.12, 3.1, 25.07], [2.28, 6.34, 25.3], [-1.08, 6.99, 28.46], [-4.35, 3.05, 26.98], [0.78, 7.65, 50.24], [-0.77, 5.06, 50.3], [0.79, 5.78, 49.58], [2.78, 5.97, 49.53], [-3.06, 6.07, 49.27], [-1.69, 8.28, 48.72], [-4.2, 2.2, 48.54], [-2.35, 2.82, 48.09], [0.36, 6.65, 47.88], [-2.75, 5.31, 46.68], [-4.47, 2.84, 46.67], [-2.64, 3.39, 46.17], [-3.68, 7.8, 45.8], [0.8, 5.74, 45.45], [-2.3, 1.66, 45.26], [-3.34, 6.06, 44.91], [-1.49, 6.62, 44.39], [4.21, 6.26, 44.41], [1.1, 4.85, 42.99], [-3.65, 6.6, 43.01], [-1.8, 7.16, 42.49], [0.15, 7.33, 42.14], [-2.9, 3.21, 41.87], [-1.47, 5.42, 41.6], [0.49, 5.6, 41.24], [2.33, 6.16, 40.73], [-2.42, 7.91, 40.75], [-2.54, 2.27, 39.32], [0.18, 6.13, 39.35], [2.02, 6.69, 38.83], [-0.51, 0.53, 38.48], [-2.07, 6.97, 38.2], [-5.11, 2.84, 37.93], [-3.16, 3.02, 37.58], [-4.31, 7.8, 37.06], [1.4, 7.44, 37.08], [-1.71, 6.03, 35.66], [-9.44, 12.0, 35.68], [-1.63, 4.11, 35.16], [-2.65, 8.51, 34.89], [1.84, 6.43, 34.4], [-1.3, 2.39, 34.23], [-2.34, 6.8, 33.96], [-0.46, 7.27, 33.45], [-2.25, 4.89, 33.41], [1.89, 5.61, 31.77], [-2.65, 7.55, 32.15], [-0.75, 7.83, 31.59], [-3.37, 1.65, 31.08], [-1.95, 3.82, 30.97], [-0.9, 6.19, 30.53], [1.55, 6.28, 29.86], [3.42, 6.8, 29.49], [-1.4, 8.73, 29.88], [-6.69, 5.53, 50.24], [-3.76, 9.29, 50.3], [-6.68, 3.66, 49.58], [-4.69, 3.86, 49.53], [-6.05, 10.3, 49.27], [-9.16, 6.17, 48.72], [-7.19, 6.42, 48.54], [-5.34, 7.05, 48.09], [-7.11, 4.54, 47.88], [-5.74, 9.53, 46.68], [-7.46, 7.06, 46.67], [-5.62, 7.61, 46.17], [-11.15, 5.69, 45.8], [-6.67, 3.63, 45.45], [-5.29, 5.89, 45.26], [-6.32, 10.29, 44.91], [-8.96, 4.51, 44.39], [-3.26, 4.15, 44.41], [-1.89, 9.07, 42.99], [-6.63, 10.82, 43.01], [-9.27, 5.04, 42.49], [-7.32, 5.22, 42.14], [-5.89, 7.43, 41.87], [-4.46, 9.65, 41.6], [-6.98, 3.49, 41.24], [-5.14, 4.04, 40.73], [-9.89, 5.79, 40.75], [-5.53, 6.49, 39.32], [-7.29, 4.02, 39.35], [-5.45, 4.58, 38.83], [-3.5, 4.75, 38.48], [-9.53, 4.85, 38.2], [-8.1, 7.07, 37.93], [-6.15, 7.24, 37.58], [-11.77, 5.69, 37.06], [-6.07, 5.33, 37.08], [-4.7, 10.25, 35.66], [-3.47, 3.56, 35.68], [-4.61, 8.34, 35.16], [-10.13, 6.42, 34.81], [-5.73, 4.41, 34.62], [-4.28, 6.6, 34.29], [-9.76, 4.7, 33.92], [-7.93, 5.29, 33.45], [-5.19, 9.12, 33.42], [-5.14, 3.45, 32.12], [-9.99, 5.25, 32.0], [-8.17, 5.93, 31.57], [-6.19, 6.04, 31.43], [-4.9, 8.35, 30.89], [-7.76, 4.2, 30.62], [-5.81, 4.32, 30.53], [-4.35, 5.08, 29.61], [-8.53, 6.73, 29.76], [-9.68, 9.76, 50.24], [-11.23, 7.17, 50.3], [-9.67, 7.89, 49.58], [-7.67, 8.08, 49.53], [-0.07, 1.85, 49.27], [1.29, 4.05, 48.72], [-10.18, 10.65, 48.54], [-8.33, 11.27, 48.09], [-10.1, 8.76, 47.88], [0.24, 1.08, 46.68], [3.0, 4.95, 46.67], [-8.61, 11.84, 46.17], [-0.69, 3.58, 45.8], [-9.66, 7.85, 45.45], [-8.28, 10.11, 45.26], [-0.35, 1.84, 44.91], [1.49, 2.4, 44.39], [-6.25, 8.37, 44.41], [-9.35, 6.96, 42.99], [-0.66, 2.37, 43.01], [1.18, 2.93, 42.49], [-10.31, 9.44, 42.14], [-8.88, 11.66, 41.87], [-11.92, 7.53, 41.6], [-9.97, 7.71, 41.24], [-8.13, 8.27, 40.73], [0.56, 3.68, 40.75], [-8.52, 10.72, 39.32], [-10.28, 8.25, 39.35], [-8.44, 8.8, 38.83], [-6.48, 8.98, 38.48], [0.92, 2.74, 38.2], [2.35, 4.96, 37.93], [-9.14, 11.47, 37.58], [-1.32, 3.58, 37.06], [-9.06, 9.55, 37.08], [-12.17, 8.14, 35.66], [-6.46, 7.78, 35.68], [-12.08, 6.22, 35.16], [0.31, 4.29, 34.8], [-8.75, 8.68, 34.56], [-7.24, 10.85, 34.23], [0.66, 2.56, 33.9], [-11.0, 9.57, 33.38], [-12.71, 6.97, 33.43], [-8.31, 7.8, 32.09], [0.33, 2.99, 31.96], [2.14, 3.67, 31.41], [-9.36, 10.33, 31.29], [-12.28, 6.02, 30.96], [-10.72, 8.26, 30.64], [-8.75, 8.7, 30.33], [-7.03, 9.46, 30.12], [1.59, 4.27, 29.63]], "largest_force_eV_per_A": 0.045}, "notes_on_the_results": {"warnings": ["Over the whole zone, and with spin–orbit coupling, HSE06 leaves SnTe next to no gap, so it has no band edges to line up.", "The joined cell has rearranged, moving an atom of Sn in SnTe by 1.6 Å, and another search could end elsewhere."], "why_null": "Values of hse06_gap_eV, bare_ionisation_energy_eV, bare_electron_affinity_eV, valence_offset_eV, conduction_offset_eV and alignment that aren't known to be sound are left out."}, "run_times": ["structure search with the learned potential PET-MAD and D3 (242 atoms): 964 s on 16 vCPUs (AMD EPYC).", "r²SCAN+rVV10 potentials and edges of a bulk crystal in our DFT code, 2 runs (2 to 9 atoms): 4 to 5 s each on 16 vCPUs (AMD EPYC).", "HSE06 band edges of a bulk crystal in our DFT code, 2 runs (2 to 9 atoms): 4 to 8 s each on 16 vCPUs (AMD EPYC).", "r²SCAN+rVV10 relaxation of a slab in our DFT code, 3 runs (80 to 242 atoms): 91 to 1,322 s each on 16 vCPUs (AMD EPYC).", "r²SCAN+rVV10 single point of a slab in our DFT code (242 atoms): 453 s on 60 vCPUs (AMD EPYC).", "r²SCAN+rVV10 single point of a slab in our DFT code, 2 runs (80 to 162 atoms): 77 to 150 s each on 16 vCPUs (AMD EPYC).", "HSE06 band edges of SnTe, at listed points and over the zone, in our DFT code (2 atoms): 7 s on 16 vCPUs (AMD EPYC).", "HSE06 band edges of SnTe over the zone, without and with spin–orbit coupling, each started from r²SCAN, in our DFT code (2 atoms): 16 s on 16 vCPUs (Intel Xeon).", "HSE06 band edges of BaSb₂O₆, at listed points and over the zone, in our DFT code (9 atoms): 14 s on 16 vCPUs (AMD EPYC)."]}